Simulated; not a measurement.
{"material": "amorphous Al₄₆Si₄₅Ta₉ oxide", "family": "silicate, aluminate and oxynitride glasses", "design": {"Al": 46, "Mg": 0, "Sr": 0, "La": 0, "Y": 0, "Sc": 0, "Ta": 9, "Ti": 0, "nitrogen": 0}, "nominal_atomic_percent": {"Al": 16.34, "Si": 15.99, "Ta": 3.2, "O": 64.48}, "method": "One small cell of this glass, which a learned potential quenched from the melt. r²SCAN in the DFT code relaxed the atoms without spin, in a cell whose volume the potential had set, and HSE06 was run on the result. A gap lies between a cell's highest filled and lowest empty levels at Γ, so tail and defect states count. The formation energy is from the elements' crystals and O₂ and N₂ molecules, with no correction. The quench is many orders of magnitude faster than any real melt's, and the glass has no hydrogen or pores, so a deposited film may be denser or lighter. This composition may crystallise or unmix when it is really melted.", "check_against_measurements": "None of these values has been checked against measurements.", "atoms_in_the_cell": {"Al": 13, "O": 53, "Si": 13, "Ta": 3}, "shows_crystalline_order": false, "formation_energy_ev_per_atom": -2.989, "r2scan_gap_ev": 3.956, "hse06_gap_ev": 5.171, "relaxation": {"converged": true, "steps": 8, "energy_change_ev": -0.148, "largest_force_left_ev_per_angstrom": 0.042}, "structure_from_the_learned_potential": {"cubic_cell_side_angstrom": 10.459, "positions_angstrom": {"Al": [[0.891, 3.5, 0.896], [0.086, 9.2, 8.952], [4.048, 3.141, 9.683], [2.444, 1.115, 1.999], [0.539, 9.356, 3.713], [8.383, 2.05, 1.42], [2.38, 1.036, 9.563], [1.845, 8.459, 0.977], [7.501, 1.296, 4.489], [7.165, 3.732, 6.613], [4.461, 9.681, 1.689], [4.028, 9.638, 6.758], [0.288, 2.02, 3.421]], "O": [[8.524, 0.372, 1.007], [7.57, 5.397, 0.057], [2.594, 2.662, 8.654], [0.728, 2.727, 5.035], [0.363, 10.185, 5.569], [7.18, 5.657, 2.766], [7.294, 7.444, 4.75], [9.0, 0.227, 7.44], [7.45, 4.84, 5.297], [0.203, 8.236, 7.533], [0.643, 7.908, 4.856], [6.637, 0.276, 8.679], [9.296, 1.328, 4.194], [1.537, 4.363, 7.041], [3.15, 3.948, 0.532], [7.605, 7.73, 1.189], [3.318, 3.206, 5.336], [2.272, 2.922, 2.68], [7.754, 4.14, 8.174], [5.505, 3.193, 6.806], [7.265, 10.095, 4.849], [9.542, 9.092, 2.781], [7.033, 1.832, 2.72], [0.159, 2.321, 7.59], [1.679, 1.793, 0.548], [7.395, 8.663, 7.093], [2.957, 7.242, 0.503], [5.561, 1.924, 4.594], [1.37, 7.982, 2.613], [4.388, 8.172, 2.509], [2.776, 9.978, 1.103], [4.244, 1.305, 9.796], [5.17, 8.789, 5.769], [8.747, 9.146, 9.354], [1.23, 0.494, 3.14], [5.366, 6.268, 0.988], [0.757, 5.103, 1.907], [4.298, 9.535, 8.495], [3.375, 5.616, 2.582], [9.428, 6.034, 3.919], [0.255, 8.617, 0.219], [0.565, 3.969, 9.686], [10.003, 2.673, 1.932], [5.549, 3.886, 9.589], [4.336, 0.893, 2.464], [8.029, 2.235, 6.006], [1.279, 10.417, 8.884], [5.583, 9.791, 0.407], [4.861, 3.461, 2.509], [2.538, 8.897, 6.389], [7.764, 2.855, 0.088], [4.011, 0.91, 6.465], [1.666, 5.172, 4.609]], "Si": [[1.142, 3.416, 8.312], [7.841, 9.788, 8.14], [6.747, 8.75, 5.564], [5.413, 2.04, 2.966], [3.384, 4.043, 2.13], [5.218, 10.424, 9.441], [6.946, 6.23, 1.268], [4.025, 6.837, 1.65], [7.798, 5.988, 4.248], [1.849, 3.856, 5.526], [7.16, 4.039, 9.662], [4.549, 2.293, 5.921], [0.985, 8.73, 6.24]], "Ta": [[9.819, 1.373, 6.195], [8.915, 9.065, 1.05], [0.747, 6.241, 3.378]]}}, "structure_relaxed_by_dft": {"cubic_cell_side_angstrom": 10.459, "positions_angstrom": {"Al": [[0.943, 3.49, 0.893], [0.103, 9.176, 8.962], [4.056, 3.151, 9.656], [2.454, 1.071, 1.984], [0.517, 9.353, 3.747], [8.398, 2.04, 1.405], [2.368, 1.045, 9.526], [1.847, 8.408, 1.005], [7.517, 1.32, 4.484], [7.156, 3.766, 6.624], [4.464, 9.635, 1.698], [4.028, 9.619, 6.749], [0.286, 2.013, 3.43]], "O": [[8.511, 0.353, 1.024], [7.612, 5.363, 0.095], [2.579, 2.677, 8.637], [0.696, 2.754, 5.037], [0.352, 10.216, 5.592], [7.137, 5.69, 2.778], [7.326, 7.491, 4.751], [8.961, 0.293, 7.446], [7.428, 4.879, 5.304], [0.176, 8.23, 7.537], [0.607, 7.919, 4.884], [6.639, 0.296, 8.707], [9.309, 1.303, 4.183], [1.497, 4.398, 7.05], [3.115, 3.943, 0.501], [7.601, 7.732, 1.189], [3.293, 3.219, 5.386], [2.293, 2.918, 2.655], [7.771, 4.151, 8.181], [5.51, 3.183, 6.809], [7.262, 10.134, 4.861], [9.55, 9.067, 2.757], [7.051, 1.835, 2.723], [0.168, 2.325, 7.603], [1.681, 1.758, 0.541], [7.393, 8.708, 7.101], [2.952, 7.199, 0.523], [5.554, 1.956, 4.577], [1.363, 7.957, 2.641], [4.426, 8.126, 2.515], [2.774, 9.924, 1.146], [4.221, 1.311, 9.786], [5.175, 8.798, 5.748], [8.767, 9.182, 9.352], [1.238, 0.493, 3.151], [5.372, 6.257, 0.93], [0.777, 5.092, 1.934], [4.301, 9.544, 8.489], [3.439, 5.574, 2.581], [9.401, 6.031, 3.889], [0.263, 8.605, 0.233], [0.544, 3.966, 9.694], [10.018, 2.671, 1.935], [5.558, 3.894, 9.605], [4.354, 0.858, 2.468], [8.042, 2.29, 5.961], [1.299, 10.386, 8.868], [5.574, 9.803, 0.414], [4.895, 3.412, 2.399], [2.517, 8.907, 6.382], [7.764, 2.816, 0.064], [4.023, 0.905, 6.45], [1.66, 5.187, 4.624]], "Si": [[1.131, 3.445, 8.317], [7.837, 9.818, 8.157], [6.75, 8.776, 5.575], [5.424, 2.021, 2.952], [3.414, 4.025, 2.089], [5.212, 10.43, 9.44], [6.942, 6.23, 1.259], [4.046, 6.813, 1.641], [7.767, 6.024, 4.25], [1.825, 3.87, 5.546], [7.171, 4.04, 9.666], [4.541, 2.297, 5.922], [0.968, 8.736, 6.256]], "Ta": [[9.803, 1.39, 6.209], [8.92, 9.048, 1.037], [0.715, 6.229, 3.391]]}}, "run_times": ["a learned potential's quench at 7 K/ps in LAMMPS, 4 melts to a run, 4 runs (399 to 400 atoms): 2,695 to 3,007 s each on 4 vCPUs (AMD EPYC, Intel Xeon).", "a learned potential's quench of 6 small cells in LAMMPS (82 atoms): 161 s on 4 vCPUs (AMD EPYC).", "r²SCAN relaxation, 6 runs (81 to 82 atoms): 21 to 63 s each on 16 vCPUs (AMD EPYC, Intel Xeon).", "r²SCAN single point, 6 runs (81 to 82 atoms): 7 to 10 s each on 16 vCPUs (AMD EPYC, Intel Xeon).", "HSE06 single point, 6 runs (81 to 82 atoms): 14 to 31 s each on 16 vCPUs (AMD EPYC, Intel Xeon)."]}